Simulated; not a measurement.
{"formula": "GeP7", "space_group": "P2_1/c", "property": "Seebeck coefficient against doping and temperature", "of": {"carriers": "holes"}, "method": {"name": "Boltzmann equation at a constant relaxation time, on r²SCAN's bands with spin–orbit coupling", "program": "The DFT code and BoltzTraP2 26.3.1", "known_error": "In our tests on 18 doped crystals with gaps under 1 eV in r²SCAN, it missed 76 measured coefficients by 24 μV/K in the median, and nine in ten by under 100. Our checks add no k-points between the lines that a note describes, so a value can occasionally be off by several times what they show, above all where many bands cross near an edge, as in a supercell."}, "notes": ["Each mass is that of one parabolic band with as many holes and the same conductivity or Seebeck coefficient. Those are of the holes alone, and count the undoped crystal's own among them.", "The values without an axis are for grains of all orientations side by side. In so low a symmetry the axes are the conductivity's principal ones, which are found anew at each doping and temperature.", "While one sign of carrier conducts, the coefficient depends on how the relaxation time changes with energy, and not on its length. The second set of values has scattering in proportion to the density of states, which in doped crystals missed measurements by more, nearly always falling short, and sometimes had the wrong sign.", "The highest power factor is sought among the dopings of 10¹⁷ to 10²¹ per cm³ that give the coefficient the carriers' own sign, and leave the Fermi level within 0.5 eV of the gap.", "Doping only moves the Fermi level in the static crystal's bands, which is crude at 10²¹ per cm³. Phonon drag and polarons are left out, and whether the crystal can be so doped or so heated isn't calculated."], "caution": "Some of these results are doubtful; see the notes after them.", "structure": {"cell": {"a": 9.705, "b": 6.571, "c": 12.711, "beta": 121.2}, "sites": [["Ge", "4e", 0.151, 0.0618, 0.3932], ["P", "4e", 0.0437, 0.0733, 0.8192], ["P", "4e", 0.0539, 0.0949, 0.0839], ["P", "4e", 0.2722, 0.597, 0.4083], ["P", "4e", 0.2871, 0.564, 0.6868], ["P", "4e", 0.3618, 0.0652, 0.803], ["P", "4e", 0.3832, 0.1098, 0.3606], ["P", "4e", 0.3968, 0.0801, 0.0886]], "relaxed_in": "r²SCAN", "starting_structure": "a guess, made by putting other elements into another crystal's structure, and relaxing or resizing it with learned potentials"}, "values": {"net_doping_per_cm3": [1e+18, 1e+19, 1e+20, 1e+21], "seebeck_coefficient_microvolt_per_K": {"300 K": [452, 257, 93, 24], "600 K": [539, 346, 164, 45], "900 K": [247, 388, 214, 68]}, "seebeck_coefficient_with_scattering_by_density_of_states_microvolt_per_K": {"300 K": [408, 216, 59, 16], "600 K": [488, 293, 110, 15], "900 K": [404, 336, 151, 18]}, "seebeck_coefficient_by_axis_microvolt_per_K": {"best conducting": {"300 K": [454, 260, 97, 30], "600 K": [550, 356, 177, 53], "900 K": [393, 411, 231, 72]}, "second": {"300 K": [445, 251, 86, -1], "600 K": [523, 330, 145, 9], "900 K": [156, 358, 184, 36]}, "third": {"300 K": [464, 269, 96, 19], "600 K": [532, 346, 157, 57], "900 K": [-35, 353, 208, 97]}}, "conductivity_over_relaxation_time_1e18_per_ohm_m_s": {"300 K": [0.047, 0.47, 4.5, 32], "600 K": [0.044, 0.44, 4.2, 30], "900 K": [0.1, 0.41, 3.8, 27]}, "conductivity_over_relaxation_time_by_axis_1e18_per_ohm_m_s": {"best conducting": {"300 K": [0.073, 0.73, 7.1, 70], "600 K": [0.072, 0.71, 7.0, 66], "900 K": [0.16, 0.71, 6.8, 59]}, "second": {"300 K": [0.055, 0.54, 4.8, 18], "600 K": [0.048, 0.47, 4.3, 17], "900 K": [0.11, 0.4, 3.5, 16]}, "third": {"300 K": [0.014, 0.14, 1.5, 7.2], "600 K": [0.014, 0.14, 1.3, 7.3], "900 K": [0.047, 0.13, 1.2, 7.6]}}, "undoped_seebeck_coefficient_microvolt_per_K": {"600 K": 99, "900 K": 90}, "undoped_seebeck_coefficient_with_scattering_by_density_of_states_microvolt_per_K": {"600 K": 514, "900 K": 367}, "undoped_seebeck_coefficient_by_axis_microvolt_per_K": {"best conducting": {"600 K": 309, "900 K": 294}, "second": {"600 K": 16, "900 K": -46}, "third": {"600 K": -252, "900 K": -165}}, "undoped_conductivity_over_relaxation_time_1e18_per_ohm_m_s": {"600 K": 0.0043, "900 K": 0.09}, "undoped_conductivity_over_relaxation_time_by_axis_1e18_per_ohm_m_s": {"best conducting": {"600 K": 0.0058, "900 K": 0.13}, "second": {"600 K": 0.0048, "900 K": 0.098}, "third": {"600 K": 0.0023, "900 K": 0.048}}, "undoped_carriers_of_each_sign_per_cm3": {"600 K": 5.8e+16, "900 K": 1.4e+18}, "fermi_level_below_the_valence_band_top_eV": {"300 K": [-0.07, -0.01, 0.1, 0.38], "600 K": [-0.2, -0.08, 0.07, 0.38], "900 K": [-0.3, -0.17, 0.03, 0.36]}, "conductivity_mass_in_electron_masses": {"300 K": [0.6, 0.6, 0.63, 0.89], "600 K": [0.64, 0.64, 0.67, 0.94], "900 K": [0.7, 0.7, 0.73, 1.0]}, "seebeck_mass_in_electron_masses": {"300 K": [0.72, 0.72, 0.71, 0.79], "600 K": [0.73, 0.73, 0.75, 0.76], "900 K": [0.76, 0.77, 0.78, 0.77]}, "highest_power_factor_over_relaxation_time_1e10_W_per_m_K2_s": {"300 K": 4.2, "600 K": 12, "900 K": 20}, "doping_at_that_power_factor_per_cm3": {"300 K": 5e+19, "600 K": 2e+20, "900 K": 3e+20}, "seebeck_coefficient_at_that_power_factor_microvolt_per_K": {"300 K": 140, "600 K": 124, "900 K": 144}, "gap_of_these_bands_eV": 0.77}, "ground_state": {"method": "r²SCAN", "program": "dft", "energy_above_hull_meV_per_atom": null, "magnetic_order": "none"}, "notes_on_the_results": {"notes": ["The undoped crystal's own electrons and holes change the coefficient by 10 μV/K or more up to 10¹⁹ per cm³ at 900 K, and the second set's often at heavier doping and lower temperature too. Those values hang on the gap, and on giving electrons and holes the same relaxation time. r²SCAN usually makes a gap too narrow. HSE06 gives these bands a gap of 1.12 eV.", "The bands have a gap of 0.77 eV, against a gap of 0.77 eV without spin–orbit coupling.", "Within 0.3 eV of their top, the valence bands have maxima at the zone-boundary point k = (0.5, 0, 0) (one valley) and at the zone-boundary point k = (0.5, 0, 0) (one valley, 0.25 eV lower). Here k is in the reciprocal axes of the conventional cell. Valleys with a barrier of under 15 meV between them count as one. Where two bands cross, the interpolation can make the crossing look like a valley.", "The sums count the calculated bands' states within 1.2 eV of the band edges, with BoltzTraP2's limit on the Fermi function's argument (fd._FD_XMAX) set to 60. For the second set, our script finds the mean squared velocity at each energy in bins of 0.005 meV, on up to eight randomly shifted k-meshes.", "BoltzTraP2 interpolated the bands from 708 k-points that symmetry leaves distinct, and misses further points near the edges by about 1 meV. The crystal's lattice planes lie up to 10.9 Å apart, so each k-point near a band edge was put on a line of 12 across the zone, at right angles to those planes. As a check, the sums were repeated with lines of half as many, and with a Fourier series that is smoother from one line to the next, each time with other random shifts. That changes the given tables of Seebeck coefficients and conductivities by 5% or less, with a coefficient's size taken as at least 86 μV/K and at most 500.", "The undoped values hang on the gap, and the coefficient above all on the assumption that electrons and holes have the same relaxation time. At 600 K they hold only for a perfect crystal, since a real one's defects can outnumber so few carriers. At 300 K so few carriers cross the gap that they aren't given.", "The remaining notes are on the crystal's structure and ground state.", "At its size, the gap in r²SCAN is typically 20 to 40% too narrow, by our tests, and can be under half the real one."]}, "run_times": {"this_property": ["r²SCAN+SOC single point with band energies, 5 runs (32 atoms, 32 k-points): from 31 s (bands at 9 k-points) to 4.9 min (bands at 145 k-points) on 16 vCPUs (Intel Xeon), summing to 12 min.", "r²SCAN+SOC single point with band energies, 2 runs (32 atoms, 32 k-points, bands at 176 k-points): 3.8 to 7.1 min each on 16 vCPUs (Intel Xeon).", "BoltzTraP2, band interpolation and Boltzmann transport, 3 runs (32 atoms, 20 bands): from 27 s to 47 s (both of those: 708 irreducible k-points) on 4 vCPUs (AMD EPYC), summing to 2.0 min.", "BoltzTraP2, band interpolation and search for valleys (32 atoms, 20 bands, 362 irreducible k-points): 7 s on 4 vCPUs (AMD EPYC).", "Together these used 6.3 vCPU-hours."]}}